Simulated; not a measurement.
{"reaction": "IrCl3 + SiH3 → IrCl2 + SiH3Cl", "what": "Abstraction in the gas: SiH3 takes Cl from Ir.", "about": "One reaction of two uncharged molecules in the gas. The first is a precursor for atomic layer or chemical vapour deposition, a fragment of one or the product of its earlier exchanges, and the other a co-reactant, etchant, by-product or radical that it may meet. Such reactions run where doses overlap, and are only analogues of those on a surface. The reaction was listed by rule, so the same pair may react faster in another way, and its molecules may never have been made. Each is taken as a monomer, though some, such as BH3 and many of Al's, dimerise. Formulas show which atoms are joined, and no multiple bonds.", "method": {"program": "PySCF 2.15.1, in Gaussian basis sets with density fitting. Elements beyond Kr have scalar-relativistic core potentials, and lighter ones no relativity.", "search": "The learned potential OrbMol-v2 searched each molecule's shapes, conformers and spins. It sought the path from random guesses with the bonds half made, and by drawing the free molecules together, and followed each saddle down on both sides. Isomers of one complex are taken to interconvert freely.", "structures": "The lowest few forms of each molecule and the lowest path's saddles were relaxed in ωB97X-D3(BJ), in def2-TZVP with def2-SVP on C and H. So were that path's intermediates, and the reactants' complex and the deepest one where the potential binds them by over 34 kJ/mol, in one whole spin. That functional also gave the harmonic vibrations (by finite differences), the dipoles, the Mayer bond orders and the Hirshfeld charges, whose free atoms are spherical, spin-restricted Hartree–Fock ones.", "energies": "Single points on those structures in def2-TZVPD, with no counterpoise correction. ωB97M-V is the main method, and each molecule has the spin that is lowest in it. Open shells are unrestricted, and so is a singlet saddle, pair's complex or molecule with a partly filled d shell, where ωB97X-D3(BJ) finds that lower. Those states were tested for stability only in that functional, from which the others start. The d⁰ molecules of Cr, Ru and Os were tested too, unless a doubt says otherwise, but are taken as open shells only where all four functionals prefer that by 8 kJ/mol or more, since exact exchange favours it. Other singlet molecules are restricted and untested. r²SCAN has no exact exchange, and usually puts barriers too low. Spin–orbit coupling is left out, but for the levels of free O, OH and halogen atoms, which are from separate first-order PBE0 runs in our DFT code.", "CCSD(T)": "On restricted Hartree–Fock orbitals with a frozen core, in def2-TZVPP, plus MP2's change on going to def2-QZVPP. It isn't extrapolated to a complete basis. Transition metals' outer s and p shells, and the d shells of Ga to Br and In to I, are correlated in these valence bases with no counterpoise correction, which overbinds their saddles and complexes (by up to 26 kJ/mol, or 39%, in a few tests in MP2).", "thermal_terms": "Ideal gases at 1 bar, of rigid rotors with unscaled harmonic vibrations, each in one conformer. The entropy of modes under about 100 cm⁻¹ is damped by Grimme's formula. All the methods share these terms.", "rates": "Transition-state theory from the free reactants over each saddle, with Eckart's tunnelling. That is in series with their meeting, as hard spheres 5 Å across, and with the products' parting, by detailed balance with such a meeting (or for a single product, with its falling apart at kT/h). They're forward rates, in the limit of high pressure, with any complex in a steady state. An error of 10 kJ/mol changes one eightfold at 300 °C. The shared entropies' error can be tenfold too, and isn't in the spread."}, "known_errors": ["Against measurements on small molecules, ωB97M-V missed three of our five marks. Its reaction enthalpies are off by 7 kJ/mol on average (8%) in 27 cases with no transition metal, which passed, and by 20 (24%) in 14 with one, which missed. Its 16 rates of abstraction are off threefold on average, which passed. Its 12 other rates are off twentyfold, and their changes between like cases by 106%, which missed. The worst are its only two of transition metals: Ti(NMe2)4 with NH3 is ten million times too slow, for no known reason, and Fe(CO)4 with H2, which changes spin, 20,000 times too fast. Its 20 activation energies are off by 7 kJ/mol (42%), which missed. In that order CCSD(T), which lacks that Ti case, is off by 6%, 16%, elevenfold, eightfold and 21%. Four more cases have no calculated rate. Nearly all the rates are of silanes and germanes, and none is of Mo, W, Ru, Rh or Ir, nor of an exchange between centres, a silylation, an addition to an oxo or a transfer of O.", "In 47 random cases with a rate, most of them small, a separate search from other random starts gave one over ten times higher in 1 (2%), by 300,000 times, and over ten times lower in 2.", "DFT refines only the potential's lowest saddle for a stage, unless that fails. "], "molecules": {"IrCl3": {"spin": "triplet", "other_spins_over_it_kJ_mol": {"singlet": {"ωB97M-V": 14.1, "PW6B95-D3(BJ)": 18.3, "PBE0-D3(BJ)": 24.4, "r²SCAN-D4": 32.8}}, "reacting_bonds": ["Ir–Cl 2.18 Å, order 1.14"], "charges_e": ["Ir +0.28"], "dipole_D": 1.08, "symmetry_number": 2}, "SiH3": {"spin": "doublet", "dipole_D": 0.01, "symmetry_number": 3}, "IrCl2": {"spin": "quartet", "charges_e": ["Ir +0.27"], "dipole_D": 0.01, "symmetry_number": 2}, "SiH3Cl": {"spin": "singlet", "reacting_bonds": ["Si–Cl 2.05 Å, order 1.13"], "charges_e": ["Si +0.34"], "dipole_D": 1.34, "symmetry_number": 3}}, "reaction_enthalpy_at_298_K_kJ_mol": {"ωB97M-V": -238.8, "PW6B95-D3(BJ)": -210.6, "PBE0-D3(BJ)": -201.2, "r²SCAN-D4": -184.6, "CCSD(T)": -209.4, "range": "54.2 kJ/mol, 26% of their mean size", "signs": "agree"}, "of_which_zero_point_kJ_mol": 9.9, "reaction_entropy_at_298_K_J_mol_K": -22.4, "ωB97M-V_reaction_free_energy_at_1_bar_kJ_mol": {"100 °C": -230.3, "200 °C": -227.8, "300 °C": -225.2, "400 °C": -222.6}, "paths": [{"whole_spin": "quartet", "tries": 264, "path": "The lowest found. A lower one may exist.", "stages": [{"saddle_between": "the reactants' complex and the products' complex, by descents in DFT", "imaginary_mode_cm-1": "163i", "enthalpy_over_the_free_reactants_at_298_K_kJ_mol": {"ωB97M-V": -199.3, "PBE0-D3(BJ)": -188.4, "r²SCAN-D4": -183.4, "CCSD(T)": -185.4, "range": "15.9 kJ/mol, 8% of their mean size", "signs": "agree"}, "of_which_zero_point_kJ_mol": 11.0, "entropy_at_298_K_J_mol_K": -154.0, "parting": ["Ir–Cl 2.42 Å, order 0.50"], "forming": ["Si–Cl 2.31 Å, order 0.71"], "other_bonds_between_the_two": ["Ir–Si 2.56 Å, order 0.53"], "charge_on_the_first_reactants_atoms_e": -0.08, "spin_on_them": 3.01, "structure_Å": "Ir 0.00 0.00 0.00; Cl -1.54 -0.70 1.42; Cl 1.82 1.14 -0.49; Cl -0.68 -0.99 -2.11; Si 0.76 -2.29 -0.86; H 1.25 -2.45 0.55; H -0.04 -3.49 -1.14; H 1.93 -2.11 -1.74"}], "lowest_complexes_found": [{"what": "the products' complex", "enthalpy_over_the_free_reactants_at_298_K_kJ_mol": {"ωB97M-V": -250.0, "PW6B95-D3(BJ)": -223.4, "PBE0-D3(BJ)": -217.8, "r²SCAN-D4": -203.9, "range": "46.1 kJ/mol, 21% of their mean size", "signs": "agree"}, "entropy_at_298_K_J_mol_K": -129.9, "parting": ["Ir–Cl 2.67 Å, order 0.24"], "forming": ["Si–Cl 2.10 Å, order 0.98"], "charge_on_the_first_reactants_atoms_e": -0.18, "spin_on_them": 2.99}, {"what": "the reactants' complex", "enthalpy_over_the_free_reactants_at_298_K_kJ_mol": {"ωB97M-V": -213.7, "PW6B95-D3(BJ)": -207.6, "PBE0-D3(BJ)": -208.9, "r²SCAN-D4": -211.2, "range": "6.1 kJ/mol, 3% of their mean size", "signs": "agree"}, "entropy_at_298_K_J_mol_K": -146.0, "parting": ["Ir–Cl 2.31 Å, order 0.86"], "forming": ["Si–Cl 3.24 Å, order 0.09"], "other_bonds_between_the_two": ["Ir–Si 2.37 Å, order 0.90"], "charge_on_the_first_reactants_atoms_e": -0.12, "spin_on_them": 3.01}]}], "rates": {"°C": [100, 200, 300, 400], "log10_rate_constant_cm3_per_molecule_and_s": {"ωB97M-V": [-9.4, -9.3, -9.3, -9.3], "PBE0-D3(BJ)": [-9.4, -9.3, -9.3, -9.3], "r²SCAN-D4": [-9.4, -9.3, -9.3, -9.3], "CCSD(T)": [-9.4, -9.3, -9.3, -9.3], "range": [0.0, 0.0, 0.0, 0.0]}, "ωB97M-V_log10_chance_per_collision": [0.0, 0.0, 0.0, 0.0], "ωB97M-V_limited_at_300_°C_by": "the reactants' meeting, so this is only a ceiling, and the need to line up can make the real rate far lower", "ωB97M-V_tunnelling_factor_at_the_highest_saddle": [1.0, 1.0, 1.0, 1.0]}, "doubts": ["An open 5d shell has strong spin–orbit coupling, which is left out, and can move these energies by tens of kJ/mol.", "Some of these results are doubtful; see the notes after them."], "notes_on_the_results": {"doubts": ["The quartet saddle didn't converge in PW6B95-D3(BJ).", "Its highest saddle lies below the free reactants in electronic energy, where transition-state theory overstates the rate. No barrier was sought on the way into the complex before it."]}, "run_times": ["search over shapes, conformers and spins, with the learned potential OrbMol-v2, 4 runs (3 to 5 atoms): 11 to 19 s each on 4 vCPUs (AMD EPYC, Intel Xeon).", "ωB97X-D3(BJ) relaxations and vibrations, and single points in four functionals, in PySCF, 2 runs (3 to 4 atoms): 392 to 2,136 s each on 16 vCPUs (AMD EPYC).", "ωB97X-D3(BJ) relaxations and vibrations, and single points in four functionals, in PySCF, 2 runs (4 to 5 atoms): 22 to 37 s each on 4 vCPUs (AMD EPYC).", "search for a reaction's path, with the learned potential OrbMol-v2, 2 runs (8 atoms): 141 to 400 s each on 16 vCPUs (AMD EPYC).", "ωB97X-D3(BJ) saddle search and vibrations, and single points in four functionals, in PySCF (8 atoms): 3,249 s on 8 vCPUs (AMD EPYC).", "ωB97X-D3(BJ) relaxation of a complex, its vibrations, and single points in four functionals, in PySCF, 2 runs (8 atoms): 493 to 1,183 s each on 8 vCPUs (AMD EPYC, Intel Xeon).", "CCSD(T) in a triple-zeta basis, and MP2 in that and a quadruple-zeta one, in PySCF (8 atoms): 2,676 s on 16 vCPUs (AMD EPYC).", "CCSD(T) in a triple-zeta basis, and MP2 in that and a quadruple-zeta one, in PySCF, 2 runs (3 to 4 atoms): 158 to 628 s each on 8 vCPUs (AMD EPYC).", "CCSD(T) in a triple-zeta basis, and MP2 in that and a quadruple-zeta one, in PySCF, 2 runs (4 to 5 atoms): 16 to 24 s each on 4 vCPUs (AMD EPYC)."]}